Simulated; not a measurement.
{"property": "segregation of a dopant, solute or vacancy to a planar fault", "host": "GaAs", "host_structure": "zinc-blende", "fault": "extrinsic stacking fault on (1 1 1)", "guest": "Ge on a site of As, at a charge of −1", "series": ["Guests on sites of As at the extrinsic stacking fault on (1 1 1) in zinc-blende GaAs"], "definition": "A segregation energy is that of the cell with the guest at a site, less that with it at the reference, 11.1 Å from the fault's middle. A negative one means that the fault binds the guest. The cell has a uniform background of opposite charge, and no free carriers. The record is for this charge alone, which needn't be the stable one. The fault is polar: in r²SCAN an electron's potential energy steps by +0.003 eV across it, as the height rises towards the cation face. So a negative guest lies 0.003 eV higher anywhere above the fault, until free carriers screen the step. Its energies are shifted to count from the crystal on the other side, with the repeated cell's own field taken out. Every method takes r²SCAN's step, so they agree more than they otherwise would. ", "method": "r²SCAN in VASP 6.6.1, with plane waves and PAW, in a fixed periodic cell of 168 sites, in which the faults lie 23 Å apart and the guest 13.9 Å from its images. The learned potential PET-MAD, which knows no charge, relaxed 24 starts, with the guest or its neighbours pushed off each site. r²SCAN relaxed every atom, from each ideal site, shaken and without symmetry. It took the PAW files As, Ga and Ge_d, and our own optimiser moved the atoms. Any Bader charges are critic2's, on VASP's grid, and any moments are within the PAW spheres. The plane waves had a cutoff of 390 eV, with Gaussian smearing of 0.01 eV, and energies are taken to zero width. The k-mesh was 2×2×1, shifted off Γ. Each final structure was run with and without spin, unless it had closed shells and a gap of over 0.4 eV, and the lower state kept. HSE06 and PBEsol repeated the main sites as single points on r²SCAN's structures, at 390 and 390 eV. The structures were scaled by 1.002 for PBEsol, which brings the pure host to that functional's own volume. HSE06 began from r²SCAN's spin, at the one k-point (¼, ¼, ¼) and with a coarser grid for the orbitals, and its energies add r²SCAN's change from those to its own mesh and grid. There is no spin–orbit coupling, and no vibration or temperature. Neighbours are listed out to 3.00 Å, or to 1.22 times the nearest one's distance if that is more. The clean fault's and the perfect crystal's values are from smaller cells, with their own meshes and cutoffs. VASP's warning BRMIX is harmless where it comes from starting a charged cell with neutral atoms' densities.", "known_errors": "No segregation energy has been checked against a measurement. Wider or longer cells moved ten guests' energies by 0.003 eV (3%) on average, and at most by 0.019. A search with about three times the starts, and harder shakes, changed one of 32 cases drawn at random by over 0.01 eV: an interstitial H, by 0.08. None of those guests had a lone pair. Any checks and tests that are quoted were made in another program, our DFT code, on like cells. On 33 cases in semiconductors, the two programs' segregation energies differed on average by 0.005 eV (2%) in r²SCAN and 0.004 (2%) in HSE06, and at most by 0.04 of 1.5 eV.", "segregation_energy_on_the_site_nearest_the_fault's_middle_eV": {"r2SCAN": 0.01, "HSE06": 0.01, "PBEsol": 0.012}, "agreement": "A method is within 0.01 of zero, so the sign is unsure. They span 0.002, or 19% of their mean size.", "lowest_site_near_the_fault": {"height_ang": -5.34, "segregation_energy_eV": {"r2SCAN": 0.008, "HSE06": 0.006, "PBEsol": 0.009}}, "sites": [{"height_ang": 1.23, "segregation_energy_eV": {"r2SCAN": 0.01, "HSE06": 0.01, "PBEsol": 0.012}, "r2SCAN": {"without_the_guest": {"stacking": "cubic", "neighbours_ang": "4 Ga at 2.457"}, "neighbours_ang": "3 Ga at 2.397, 1 Ga at 2.399", "move_off_the_site_ang": 0.0, "bader_charge_e": -0.4, "gap_on_a_mesh_that_misses_the_band_edges_eV": 1.59}}, {"height_ang": -2.05, "segregation_energy_eV": {"r2SCAN": 0.016, "HSE06": 0.014, "PBEsol": 0.017}, "r2SCAN": {"without_the_guest": {"stacking": "hexagonal", "neighbours_ang": "3 Ga at 2.457, 1 Ga at 2.469"}, "neighbours_ang": "3 Ga at 2.398, 1 Ga at 2.411", "move_off_the_site_ang": 0.0, "bader_charge_e": -0.4, "gap_on_a_mesh_that_misses_the_band_edges_eV": 1.59}}, {"height_ang": 4.52, "segregation_energy_eV": {"r2SCAN": 0.017}, "r2SCAN": {"without_the_guest": {"stacking": "hexagonal", "neighbours_ang": "3 Ga at 2.457, 1 Ga at 2.470"}, "neighbours_ang": "3 Ga at 2.397, 1 Ga at 2.411", "move_off_the_site_ang": 0.0, "bader_charge_e": -0.4, "gap_on_a_mesh_that_misses_the_band_edges_eV": 1.61}}, {"height_ang": -5.34, "segregation_energy_eV": {"r2SCAN": 0.008, "HSE06": 0.006, "PBEsol": 0.009}, "r2SCAN": {"without_the_guest": {"stacking": "cubic", "neighbours_ang": "4 Ga at 2.458"}, "neighbours_ang": "4 Ga at 2.398", "move_off_the_site_ang": 0.0, "bader_charge_e": -0.4, "gap_on_a_mesh_that_misses_the_band_edges_eV": 1.61}}, {"height_ang": -8.62, "segregation_energy_eV": {"r2SCAN": 0.0}, "r2SCAN": {"without_the_guest": {"stacking": "cubic", "neighbours_ang": "4 Ga at 2.456"}, "neighbours_ang": "4 Ga at 2.396", "move_off_the_site_ang": 0.0, "bader_charge_e": -0.4, "gap_on_a_mesh_that_misses_the_band_edges_eV": 1.66}}, {"height_ang": 11.07, "role": "the reference", "stands_at_eV": 0.003, "r2SCAN": {"without_the_guest": {"stacking": "cubic", "neighbours_ang": "4 Ga at 2.456"}, "neighbours_ang": "4 Ga at 2.397", "move_off_the_site_ang": 0.0, "bader_charge_e": -0.4, "gap_on_a_mesh_that_misses_the_band_edges_eV": 1.66}}], "clean_fault_r2SCAN": {"energy_mJ_per_m2": 49.5, "expansion_along_the_normal_ang": 0.04, "volume_for_each_site_ang3": 22.85}, "perfect_crystal_r2SCAN": {"space_group": "F-43m (216)", "unstrained_cell_to_which_the_indices_refer": {"a_ang": 5.672, "b_ang": 5.672, "c_ang": 5.672, "alpha": 90.0, "beta": 90.0, "gamma": 90.0}, "bulk_modulus_at_fixed_shape_and_sites_GPa": 74, "unstrained_gap_on_its_own_denser_mesh_eV": 0.98}, "structures_r2SCAN": {"about": "The atoms are those nearest the guest, in Å from it, with z along the fault's normal.", "cell_ang": [[12.032, -6.947, 0.0], [0.0, 13.893, 0.0], [0.0, 0.0, 22.962]], "at_a_height_of_1.23_ang": ["Ge 0.000 0.000 0.000", "Ga -0.001 0.001 -2.394", "Ga -0.001 -2.261 0.801", "Ga 1.957 1.131 0.800", "Ga -1.958 1.131 0.801", "As -1.999 -1.152 -3.283", "As -0.001 2.308 -3.283", "As 1.997 -1.153 -3.284", "As 4.013 0.013 0.008", "As -1.997 -3.480 0.009", "As 1.997 -3.481 0.009", "As 2.015 3.471 0.009", "As -4.014 0.013 0.009", "As -2.017 3.471 0.008", "As -0.002 -2.322 3.289", "As 2.012 1.165 3.289", "As -2.014 1.164 3.289", "Ga 0.000 0.002 4.095"], "at_the_reference": ["Ge 0.000 0.000 0.000", "Ga 1.956 -1.130 0.795", "Ga -1.959 -1.129 0.794", "Ga -0.002 2.262 0.794", "Ga -0.003 0.001 -2.398", "As 2.015 -1.164 3.268", "As 4.011 -0.011 0.007", "As 2.014 -3.470 0.007", "As -2.020 -1.163 3.267", "As 1.995 1.154 -3.286", "As -0.003 2.330 3.267", "As 1.993 3.483 0.006", "As -0.003 -2.306 -3.286", "As -2.019 -3.469 0.007", "As -4.015 -0.010 0.007", "As -1.999 3.482 0.006", "As -2.000 1.154 -3.285"]}, "run_times": ["r²SCAN relaxation of the perfect crystal, in VASP (2 atoms): 119 s on 16 vCPUs (AMD EPYC).", "r²SCAN relaxation of a fault, with single points of it and of the perfect crystal, in VASP, 2 runs (14 to 32 atoms): 444 to 1,032 s each on 32 vCPUs (AMD EPYC).", "a search of a guest's sites and forms on the learned potential PET-MAD (168 atoms): 74 s on 16 vCPUs (AMD EPYC).", "r²SCAN runs of the wide cell without a guest, in VASP, 2 runs (168 atoms): 473 to 2,397 s each on 32 vCPUs (AMD EPYC).", "r²SCAN relaxation and single point of a guest at one site, in VASP, 6 runs (168 atoms): 1,172 to 1,954 s each on 32 vCPUs (AMD EPYC, Intel Xeon).", "HSE06 single points on r²SCAN's structures, in VASP, 4 runs (168 atoms): 1,757 to 2,729 s each on 32 vCPUs (AMD EPYC, Intel Xeon).", "PBEsol search for the perfect crystal's volume, in VASP (2 atoms): 22 s on 16 vCPUs (Intel Xeon).", "PBEsol single points on r²SCAN's structures, in VASP, 4 runs (168 atoms): 187 to 322 s each on 32 vCPUs (AMD EPYC)."]}